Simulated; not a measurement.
{"material": "Pm-3m YPd₃(100) on Cmc2₁ Cs₂S₃(110)", "family": "metals on semiconductors and insulators", "design": {"substrate": "Cs2S3", "film": "YPd3", "fit": 1}, "method": "One abrupt interface between two stoichiometric slabs in vacuum, at 0 K, with the film strained to the substrate. Indices are on the axes of each space group's standard setting. Each crystal was relaxed beforehand in r²SCAN+rVV10 in VASP. The learned potential PET-MAD ranked its faces and endings, and with D3 chose the arrangement, and but for magnetic metals and some other magnets set the film's thinning and inner displacements and each slab's far face, which DFT holds as they are. r²SCAN+rVV10 in our DFT code (PAW, 480 eV, dipole correction) relaxed up to 6 Å on each side of the interface, and the same atoms of each slab alone, for up to three pairs of endings. The values are those of the pair with the highest work of separation less the cost of its two cuts, which is the potential's less what the bare slabs gain in DFT. Band edges are those of the unstrained bulk crystals in HSE06, plus any spin–orbit shift from r²SCAN in VASP, lined up by the atoms' potentials in each slab's middle, and followed to the interface along any field there.", "check_against_measurements": {"summary": "The barriers were compared with published measurements on 249 pairs, whatever face was measured and with a pair's two barriers related by its measured gap, and were 0.45 eV off for electrons and 0.53 for holes (root mean square), with the largest misses on wide gaps. Their differences between two substrates under one metal beat predicting none, though for electrons only narrowly without the gaps of over 5 eV, but those between two metals on one substrate didn't: they were 0.44 eV off against 0.38, though 70% of those measured at 0.2 eV or more had the right sign. The works were compared with those of 62 pairs, mostly from liquid drops on ceramics or glass and then raised by 28% (the median by which the solid metals' calculated surface energies exceed their liquids' measured surface tensions), and were 0.76 J/m² too high on average, most of all on nitrides, SiC and diamond, and their differences were worse than predicting none (1.04 against 0.54 J/m²). The dipole is unchecked. Where two metals' barriers were calculated to differ by 0.65 eV or more, the measured difference was typically a third of that, so a ranking of metals is the calculation's, and may not hold in real contacts. The 25 electron barriers that were calculated at 0.6 eV or less, with 1.5 eV or more for holes, were 0.5 eV too low on average. About a fifth of the library was added after this comparison: most of its magnets, ordered alloys and semimetals, every crystal of over 24 atoms, and those with Pr, Nd or a noble gas. Eleven electron barriers with those metals, seven of them Cr's, were then 0.77 eV off, or 0.43 without Cr on BN, which was 2.2 eV too low. Three more were stopped unfinished.", "properties": {"electron barrier": {"bar": "missed, with an error in a change of substrate of 0.63 eV, against a bar of 0.40 and 1.31 for predicting no change", "least_change_taken_as_resolved": "0.65 eV"}, "hole barrier": {"bar": "missed, with an error in a change of substrate of 0.80 eV, against a bar of 0.40 and 1.71 for predicting no change", "least_change_taken_as_resolved": "0.8 eV"}}, "failed": {"a barrier's change between two metals on one substrate": "an error of 0.44 eV, against a bar of 0.40 and 0.38 for predicting no change", "work of separation": "an error in a change of 1.04 J/m², against a bar of 0.45 and 0.54 for predicting no change"}}, "known_limit": "Against measurements of liquid metals on crystals with a gap, this method's works of separation did worse than predicting no change. They are those of ideal, clean faces, and can be many times the measured ones, above all on diamond, SiC and nitrides.", "warnings": ["Nothing tests how far the two crystals would react in time, or whether this interface could be grown. Other faces, endings or oxygen contents can give very different values."], "caution": "Some of these results are doubtful; see the notes after them.", "substrate": {"formula": "Cs2S3", "space_group": "Cmc2_1", "lattice_lengths_A": [7.67, 10.953, 7.985], "face": "(110)", "cells_in_the_ending": 1, "outer_planes_before_relaxing": "CsS, S at 1.4 Å, Cs at 2.1 Å, S at 2.4 Å", "on_the_relaxed_bare_face": "each element's outermost atom lies at a depth of 0.0 Å for Cs and 0.0 Å for S", "hse06_gap_eV": 2.42, "r2scan_rvv10_gap_without_spin_orbit_coupling_eV": 1.62, "spin_orbit_coupling_included": true, "bare_ionisation_energy_eV": 3.89, "bare_electron_affinity_eV": 1.48}, "film": {"formula": "YPd3", "space_group": "Pm-3m", "lattice_lengths_A": [4.083, 4.083, 4.083], "face": "(100)", "cells_in_the_ending": 1, "outer_planes_before_relaxing": "Pd₂, YPd at 2.0 Å", "on_the_relaxed_bare_face": "each element's outermost atom lies at a depth of 0.0 Å for Pd and 2.0 Å for Y", "note": "The lattice lengths are the unstrained crystal's, and the bare levels the strained film's.", "bare_work_function_eV": 4.86}, "fit": "10 cells of YPd₃(100) on 3 of Cs₂S₃(110), with [010] along [001], in 160.2 Å² and 210 atoms; the film is strained by −1.8% and −2.2% in the plane and +2.0% along its normal", "values": {"electron_barrier_eV": 1.7, "hole_barrier_eV": 0.71, "work_of_separation_J_per_m2": 1.15, "shortest_distance_across_A": 2.28, "interface_dipole_eV": 1.68}, "standard_errors": {}, "definitions": {"electron_barrier_eV": "The substrate's conduction edge less the Fermi level.", "hole_barrier_eV": "The Fermi level less the substrate's valence edge.", "work_of_separation_J_per_m2": "The energy to part the interface into two relaxed slabs, with the film still strained.", "shortest_distance_across_A": "The shortest distance between an atom of the substrate and one of the film.", "interface_dipole_eV": "How far joining raises the film's levels against the substrate's, from where a common vacuum level puts them."}, "search": ["the learned potential PET-MAD, with D3's dispersion, relaxed 32 placings of 2 pairs of endings, and has a work of separation of 1.16 J/m² for this one", "Cs₂S₃ ends, before relaxing and in one cell of its face, in CsS, S at 1.4 Å, Cs at 2.1 Å, S at 2.4 Å", "YPd₃ ends, before relaxing and in one cell of its face, in Pd₂, YPd at 2.0 Å"], "other_endings": [], "bonding": "shortest distance across 2.28 Å (Pd–S, the film's atom first); contacts within 1.17 times their covalent radii and 0.7 Å of both atoms' shortest: Pd–S 10.0 per nm² at 2.28–2.42 Å, Pd–Cs 3.7 per nm² at 3.09–3.74 Å", "structure": {"cell_A": [[0.0, 7.985, 0.0], [-20.057, 0.0, 0.0], [0.0, 0.0, 44.8]], "symbols": "Cs S S Cs S S Cs S S Cs Cs S S Cs S S Cs S S Cs Cs S S Cs S S Cs S S Cs Cs S S Cs S S Cs S S Cs Cs S S Cs S S Cs S S Cs Cs S S Cs S S Cs S S Cs Cs S S Cs S S Cs S S Cs Cs S S Cs S S Cs S S Cs Cs S S Cs S S Cs S S Cs Y Pd Pd Pd Y Pd Pd Pd Y Pd Pd Pd Y Pd Pd Pd Y Pd Pd Pd Y Pd Pd Pd Y Pd Pd Pd Y Pd Pd Pd Y Pd Pd Pd Y Pd Pd Pd Y Pd Pd Pd Y Pd Pd Pd Y Pd Pd Pd Y Pd Pd Pd Y Pd Pd Pd Y Pd Pd Pd Y Pd Pd Pd Y Pd Pd Pd Y Pd Pd Pd Y Pd Pd Pd Y Pd Pd Pd Y Pd Pd Pd Y Pd Pd Pd Y Pd Pd Pd Y Pd Pd Pd Y Pd Pd Pd Y Pd Pd Pd Y Pd Pd Pd Y Pd Pd Pd Y Pd Pd Pd", "substrate_atoms": 90, "positions_from_the_learned_potential_A": [[-13.04, 7.78, 7.22], [-9.72, 6.79, 7.26], [-10.87, 5.6, 8.51], [-9.91, 1.89, 9.07], [-13.25, 2.61, 9.46], [-11.41, 6.73, 10.18], [-8.05, 5.74, 10.34], [-7.18, 1.47, 11.1], [-8.52, 2.65, 12.19], [-11.86, 3.95, 12.49], [-10.65, 7.94, 13.34], [-7.31, 6.64, 13.64], [-8.64, 5.49, 14.75], [-7.68, 1.72, 15.42], [-11.0, 2.65, 15.73], [-9.23, 6.64, 16.38], [-12.55, 5.72, 16.69], [-11.59, 1.49, 17.36], [-12.92, 2.65, 18.48], [-9.58, 3.95, 18.77], [-8.37, 7.94, 19.62], [-11.52, 6.64, 20.02], [-12.84, 5.31, 20.93], [-12.45, 1.62, 22.04], [-9.31, 1.39, 23.77], [-7.32, 6.66, 22.52], [-10.71, 6.19, 23.86], [-9.17, 1.17, 25.84], [-13.16, 1.08, 25.89], [-7.12, 3.87, 24.35], [-6.36, 7.78, 7.22], [-3.03, 6.79, 7.26], [-4.19, 5.6, 8.51], [-3.22, 1.89, 9.07], [-6.56, 2.61, 9.46], [-4.72, 6.73, 10.18], [-1.37, 5.74, 10.34], [-0.49, 1.47, 11.1], [-1.84, 2.65, 12.19], [-5.18, 3.95, 12.49], [-3.97, 7.94, 13.34], [-0.62, 6.64, 13.64], [-1.95, 5.49, 14.75], [-1.0, 1.72, 15.42], [-4.31, 2.65, 15.73], [-2.54, 6.64, 16.38], [-5.86, 5.72, 16.69], [-4.91, 1.49, 17.36], [-6.24, 2.65, 18.48], [-2.89, 3.95, 18.77], [-1.68, 7.94, 19.62], [-5.06, 6.52, 20.06], [-6.48, 5.4, 21.1], [-5.43, 1.57, 21.87], [-2.28, 2.76, 21.82], [-0.53, 6.56, 22.44], [-3.8, 6.11, 23.55], [-2.4, 1.37, 23.35], [-5.05, 1.13, 25.89], [-0.29, 3.74, 24.35], [-19.73, 7.78, 7.22], [-16.4, 6.79, 7.26], [-17.56, 5.6, 8.51], [-16.59, 1.89, 9.07], [-19.93, 2.61, 9.46], [-18.09, 6.73, 10.18], [-14.74, 5.74, 10.34], [-13.86, 1.47, 11.1], [-15.21, 2.65, 12.19], [-18.55, 3.95, 12.49], [-17.34, 7.94, 13.34], [-13.99, 6.64, 13.64], [-15.32, 5.49, 14.75], [-14.37, 1.72, 15.42], [-17.69, 2.65, 15.73], [-15.91, 6.64, 16.38], [-19.23, 5.72, 16.69], [-18.28, 1.49, 17.36], [-19.61, 2.65, 18.48], [-16.26, 3.95, 18.77], [-15.05, 7.94, 19.62], [-18.38, 6.55, 19.98], [-19.75, 5.34, 20.99], [-18.96, 1.6, 21.71], [-15.75, 2.7, 21.59], [-13.8, 6.42, 22.38], [-17.33, 6.26, 23.39], [-15.79, 1.15, 22.93], [-17.34, 1.16, 25.97], [-14.68, 3.84, 24.42], [-15.18, 3.13, 37.58], [-13.18, 5.12, 37.32], [-13.18, 3.13, 35.42], [-15.18, 5.13, 35.42], [-15.18, 3.13, 33.32], [-13.18, 5.13, 33.32], [-13.18, 3.13, 31.26], [-15.19, 5.13, 31.26], [-15.2, 3.13, 29.16], [-13.19, 5.12, 29.19], [-13.15, 3.16, 27.17], [-15.22, 5.15, 27.23], [-11.17, 3.13, 37.58], [-9.17, 5.12, 37.32], [-9.17, 3.13, 35.42], [-11.17, 5.13, 35.42], [-11.17, 3.13, 33.32], [-9.17, 5.13, 33.32], [-9.16, 3.14, 31.26], [-11.17, 5.13, 31.27], [-11.16, 3.15, 29.19], [-9.15, 5.13, 29.16], [-9.16, 3.22, 27.09], [-11.18, 5.11, 27.19], [-7.16, 3.13, 37.58], [-5.16, 5.12, 37.32], [-5.15, 3.13, 35.42], [-7.16, 5.13, 35.42], [-7.16, 3.13, 33.32], [-5.15, 5.13, 33.32], [-5.16, 3.13, 31.26], [-7.15, 5.13, 31.26], [-7.15, 3.14, 29.16], [-5.14, 5.13, 29.18], [-5.09, 3.18, 27.1], [-7.11, 5.15, 27.21], [-3.15, 3.13, 37.58], [-1.14, 5.12, 37.32], [-1.14, 3.13, 35.42], [-3.15, 5.13, 35.42], [-3.15, 3.13, 33.32], [-1.14, 5.13, 33.32], [-1.15, 3.12, 31.27], [-3.16, 5.13, 31.27], [-3.15, 3.13, 29.18], [-1.15, 5.14, 29.26], [-1.17, 3.18, 27.25], [-3.13, 5.12, 27.17], [-19.2, 3.13, 37.58], [-17.19, 5.12, 37.32], [-17.19, 3.13, 35.42], [-19.19, 5.13, 35.42], [-19.19, 3.13, 33.32], [-17.19, 5.13, 33.32], [-17.19, 3.13, 31.26], [-19.19, 5.13, 31.28], [-19.21, 3.14, 29.18], [-17.2, 5.13, 29.19], [-17.25, 3.21, 27.09], [-19.22, 5.15, 27.2], [-15.18, 7.13, 37.58], [-13.18, 1.13, 37.32], [-13.18, 7.12, 35.42], [-15.18, 1.13, 35.42], [-15.18, 7.12, 33.32], [-13.18, 1.13, 33.32], [-13.18, 7.12, 31.26], [-15.18, 1.13, 31.25], [-15.19, 7.13, 29.16], [-13.17, 1.13, 29.21], [-13.19, 7.03, 27.09], [-15.22, 1.12, 27.03], [-11.17, 7.13, 37.58], [-9.17, 1.13, 37.32], [-9.17, 7.12, 35.42], [-11.17, 1.13, 35.42], [-11.17, 7.12, 33.32], [-9.17, 1.13, 33.32], [-9.16, 7.12, 31.26], [-11.17, 1.13, 31.25], [-11.17, 7.1, 29.16], [-9.16, 1.13, 29.21], [-9.14, 7.03, 27.06], [-11.17, 1.12, 27.1], [-7.16, 7.13, 37.58], [-5.16, 1.13, 37.32], [-5.15, 7.12, 35.42], [-7.16, 1.13, 35.42], [-7.16, 7.12, 33.32], [-5.15, 1.13, 33.32], [-5.15, 7.13, 31.25], [-7.16, 1.14, 31.25], [-7.15, 7.12, 29.16], [-5.16, 1.13, 29.19], [-5.1, 7.06, 27.06], [-7.11, 1.13, 27.03], [-3.15, 7.13, 37.58], [-1.14, 1.13, 37.32], [-1.14, 7.12, 35.42], [-3.15, 1.13, 35.42], [-3.15, 7.12, 33.32], [-1.14, 1.13, 33.32], [-1.15, 7.14, 31.27], [-3.16, 1.13, 31.26], [-3.14, 7.13, 29.14], [-1.16, 1.13, 29.19], [-1.15, 7.07, 27.16], [-3.02, 1.13, 27.04], [-19.2, 7.13, 37.58], [-17.19, 1.13, 37.32], [-17.19, 7.12, 35.42], [-19.19, 1.13, 35.42], [-19.19, 7.12, 33.32], [-17.19, 1.13, 33.32], [-17.19, 7.13, 31.26], [-19.19, 1.13, 31.26], [-19.22, 7.12, 29.17], [-17.2, 1.14, 29.2], [-17.24, 7.06, 27.08], [-19.35, 1.13, 27.09]], "relaxed_positions_A": [[-13.04, 7.78, 7.22], [-9.72, 6.79, 7.26], [-10.87, 5.6, 8.51], [-9.91, 1.89, 9.07], [-13.25, 2.61, 9.46], [-11.41, 6.73, 10.18], [-8.05, 5.74, 10.34], [-7.18, 1.47, 11.1], [-8.52, 2.65, 12.19], [-11.86, 3.95, 12.49], [-10.65, 7.94, 13.34], [-7.31, 6.64, 13.64], [-8.64, 5.49, 14.75], [-7.68, 1.72, 15.42], [-11.0, 2.65, 15.73], [-9.23, 6.64, 16.38], [-12.55, 5.72, 16.69], [-11.59, 1.49, 17.36], [-12.92, 2.65, 18.48], [-9.58, 3.95, 18.77], [-8.37, 7.94, 19.62], [-11.47, 6.62, 20.09], [-12.91, 5.39, 20.97], [-12.44, 1.68, 22.0], [-9.28, 1.43, 23.79], [-7.31, 6.65, 22.52], [-10.65, 6.18, 23.79], [-9.16, 1.16, 25.86], [-13.14, 1.07, 25.86], [-7.01, 3.88, 24.33], [-6.36, 7.78, 7.22], [-3.03, 6.79, 7.26], [-4.19, 5.6, 8.51], [-3.22, 1.89, 9.07], [-6.56, 2.61, 9.46], [-4.72, 6.73, 10.18], [-1.37, 5.74, 10.34], [-0.49, 1.47, 11.1], [-1.84, 2.65, 12.19], [-5.18, 3.95, 12.49], [-3.97, 7.94, 13.34], [-0.62, 6.64, 13.64], [-1.95, 5.49, 14.75], [-1.0, 1.72, 15.42], [-4.31, 2.65, 15.73], [-2.54, 6.64, 16.38], [-5.86, 5.72, 16.69], [-4.91, 1.49, 17.36], [-6.24, 2.65, 18.48], [-2.89, 3.95, 18.77], [-1.68, 7.94, 19.62], [-4.98, 6.51, 20.11], [-6.46, 5.41, 21.07], [-5.41, 1.53, 21.86], [-2.3, 2.76, 21.92], [-0.51, 6.62, 22.49], [-3.74, 6.07, 23.56], [-2.41, 1.39, 23.48], [-5.03, 1.11, 25.88], [-0.2, 3.78, 24.35], [-19.73, 7.78, 7.22], [-16.4, 6.79, 7.26], [-17.56, 5.6, 8.51], [-16.59, 1.89, 9.07], [-19.93, 2.61, 9.46], [-18.09, 6.73, 10.18], [-14.74, 5.74, 10.34], [-13.86, 1.47, 11.1], [-15.21, 2.65, 12.19], [-18.55, 3.95, 12.49], [-17.34, 7.94, 13.34], [-13.99, 6.64, 13.64], [-15.32, 5.49, 14.75], [-14.37, 1.72, 15.42], [-17.69, 2.65, 15.73], [-15.91, 6.64, 16.38], [-19.23, 5.72, 16.69], [-18.28, 1.49, 17.36], [-19.61, 2.65, 18.48], [-16.26, 3.95, 18.77], [-15.05, 7.94, 19.62], [-18.34, 6.55, 20.01], [-19.76, 5.4, 21.0], [-18.96, 1.61, 21.68], [-15.77, 2.74, 21.65], [-13.81, 6.56, 22.43], [-17.27, 6.25, 23.38], [-15.81, 1.24, 23.05], [-17.35, 1.14, 26.07], [-14.52, 3.95, 24.4], [-15.19, 3.13, 37.57], [-13.18, 5.12, 37.3], [-13.18, 3.13, 35.41], [-15.19, 5.12, 35.41], [-15.19, 3.13, 33.3], [-13.18, 5.12, 33.31], [-13.18, 3.12, 31.24], [-15.19, 5.12, 31.24], [-15.19, 3.14, 29.15], [-13.18, 5.12, 29.17], [-13.14, 3.12, 27.14], [-15.2, 5.14, 27.19], [-11.18, 3.13, 37.57], [-9.17, 5.12, 37.3], [-9.17, 3.13, 35.41], [-11.18, 5.12, 35.41], [-11.18, 3.13, 33.3], [-9.17, 5.12, 33.31], [-9.16, 3.13, 31.24], [-11.17, 5.12, 31.25], [-11.16, 3.15, 29.19], [-9.16, 5.13, 29.13], [-9.17, 3.19, 27.07], [-11.19, 5.11, 27.15], [-7.17, 3.13, 37.57], [-5.16, 5.12, 37.3], [-5.16, 3.13, 35.41], [-7.16, 5.12, 35.41], [-7.16, 3.13, 33.3], [-5.16, 5.12, 33.31], [-5.16, 3.13, 31.24], [-7.16, 5.13, 31.24], [-7.16, 3.15, 29.15], [-5.15, 5.12, 29.16], [-5.1, 3.17, 27.07], [-7.13, 5.15, 27.18], [-3.15, 3.13, 37.57], [-1.15, 5.12, 37.3], [-1.15, 3.13, 35.41], [-3.15, 5.12, 35.41], [-3.15, 3.13, 33.3], [-1.15, 5.12, 33.31], [-1.15, 3.13, 31.25], [-3.16, 5.13, 31.25], [-3.16, 3.12, 29.17], [-1.16, 5.13, 29.21], [-1.19, 3.18, 27.21], [-3.18, 5.12, 27.13], [-19.2, 3.13, 37.57], [-17.2, 5.12, 37.3], [-17.19, 3.13, 35.41], [-19.2, 5.12, 35.41], [-19.2, 3.13, 33.3], [-17.19, 5.12, 33.31], [-17.19, 3.13, 31.24], [-19.2, 5.12, 31.25], [-19.21, 3.13, 29.17], [-17.2, 5.12, 29.16], [-17.24, 3.23, 27.04], [-19.19, 5.14, 27.18], [-15.19, 7.12, 37.57], [-13.18, 1.13, 37.3], [-13.18, 7.12, 35.41], [-15.19, 1.13, 35.41], [-15.19, 7.12, 33.3], [-13.18, 1.13, 33.31], [-13.18, 7.12, 31.24], [-15.19, 1.13, 31.22], [-15.18, 7.1, 29.16], [-13.16, 1.12, 29.19], [-13.18, 7.04, 27.05], [-15.2, 1.1, 26.98], [-11.18, 7.12, 37.57], [-9.17, 1.13, 37.3], [-9.17, 7.12, 35.41], [-11.18, 1.13, 35.41], [-11.18, 7.12, 33.3], [-9.17, 1.13, 33.31], [-9.17, 7.12, 31.23], [-11.17, 1.12, 31.23], [-11.17, 7.08, 29.16], [-9.16, 1.13, 29.18], [-9.15, 7.04, 27.04], [-11.16, 1.11, 27.06], [-7.17, 7.12, 37.57], [-5.16, 1.13, 37.3], [-5.16, 7.12, 35.41], [-7.16, 1.13, 35.41], [-7.16, 7.12, 33.3], [-5.16, 1.13, 33.31], [-5.16, 7.12, 31.23], [-7.16, 1.13, 31.22], [-7.16, 7.11, 29.16], [-5.18, 1.13, 29.17], [-5.13, 7.06, 27.03], [-7.12, 1.13, 27.02], [-3.15, 7.12, 37.57], [-1.15, 1.13, 37.3], [-1.15, 7.12, 35.41], [-3.15, 1.13, 35.41], [-3.15, 7.12, 33.3], [-1.15, 1.13, 33.31], [-1.15, 7.12, 31.25], [-3.16, 1.13, 31.23], [-3.15, 7.12, 29.13], [-1.16, 1.13, 29.18], [-1.16, 7.03, 27.13], [-2.99, 1.12, 26.96], [-19.2, 7.12, 37.57], [-17.2, 1.13, 37.3], [-17.19, 7.12, 35.41], [-19.2, 1.13, 35.41], [-19.2, 7.12, 33.3], [-17.19, 1.13, 33.31], [-17.19, 7.12, 31.23], [-19.19, 1.13, 31.24], [-19.22, 7.12, 29.17], [-17.19, 1.13, 29.15], [-17.23, 7.03, 27.04], [-19.42, 1.12, 27.04]], "largest_force_eV_per_A": 0.037}, "notes_on_the_results": {"warnings": ["The joined cell has rearranged, moving an atom of S in Cs₂S₃ by 3.2 Å, and another search could end elsewhere.", "The crystals have begun to react or mix, and the values include that. These atoms have lost at least half of their shortest bonds to their own crystal, and are bonded to the other: 4 S of Cs₂S₃ (from S to Pd)."]}, "run_times": ["structure search with the learned potential PET-MAD and D3 (210 atoms): 571 s on 16 vCPUs (AMD EPYC).", "r²SCAN+rVV10 potentials and edges of a bulk crystal in our DFT code (10 atoms): 7 s on 16 vCPUs (AMD EPYC).", "HSE06 band edges of a bulk crystal in our DFT code (10 atoms): 14 s on 16 vCPUs (AMD EPYC).", "r²SCAN+rVV10 relaxation of a slab in our DFT code, 3 runs (90 to 210 atoms): 102 to 1,642 s each on 16 vCPUs (AMD EPYC).", "r²SCAN+rVV10 single point of a slab in our DFT code (210 atoms): 322 s on 60 vCPUs (AMD EPYC).", "r²SCAN+rVV10 single point of a slab in our DFT code, 2 runs (90 to 120 atoms): 61 to 64 s each on 16 vCPUs (AMD EPYC)."]}